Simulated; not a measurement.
{"property": "segregation of a dopant, solute or vacancy to a planar fault", "host": "Al3Sc", "host_structure": "L1₂", "fault": "coherent twin boundary on (1 1 1)", "guest": "W on a site of Sc", "series": ["Guests on sites of Sc at the coherent twin boundary on (1 1 1) in L1₂ Al3Sc"], "definition": "A segregation energy is that of the cell with the guest at a site, less that with it at the reference, 7.1 Å from the fault's middle. A negative one means that the fault binds the guest. The crystal is mirrored across the boundary.", "method": "r²SCAN in VASP 6.6.1, with plane waves and PAW, in a fixed periodic cell of 168 sites, in which the faults lie 16 Å apart and the guest 10.0 Å from its images. The learned potential PET-MAD, which knows no charge, relaxed 12 starts, with the guest or its neighbours pushed off each site. r²SCAN relaxed every atom, from each ideal site, with no shake to break a start's symmetry. It took the PAW files Sc_sv, Al and W_sv_GW, and our own optimiser moved the atoms. Any Bader charges are critic2's, on VASP's grid, and any moments are within the PAW spheres. The plane waves had a cutoff of 400 eV, with Gaussian smearing of 0.2 eV, and energies are taken to zero width. It was relaxed on 3×3×1 k-points, and its energy is on 7×7×2. Each final structure was run with and without spin, on the coarser mesh, and the lower state kept. PBEsol and RPBE repeated the main sites as single points on r²SCAN's structures, at 400 and 400 eV. The structures were scaled by 0.997 for PBEsol and 1.012 for RPBE, which brings the pure host to that functional's own volume. There is no spin–orbit coupling, and no vibration or temperature. Neighbours are listed out to 3.52 Å, or to 1.22 times the nearest one's distance if that is more. The clean fault's and the perfect crystal's values are from smaller cells, with their own meshes and cutoffs.", "known_errors": "These segregation energies haven't been checked against measurements. Wider or longer cells, or denser k-meshes, moved the energies of ten substitutional solutes in nonmagnetic elemental metals by 0.005 eV (5%) on average, and at most by 0.02. Larger cells weren't tried in compounds. A search with three times the starts and no symmetry changed one of 13 cases drawn at random, none of them an interstitial, by over 0.01 eV. That was Ni in TiN, by 0.06, which can leave its site in several directions. A metal's expansion is an estimate, corrected by the finer mesh's stress and a guessed stiffness, and can differ by 0.05 Å from its relaxed structure's. Any checks and tests that are quoted were made in another program, our DFT code, on like cells. On six nonmagnetic solutes in metals, the two programs' segregation energies differed on average by 0.005 eV (6%) in r²SCAN, and 0.006 (9%) in PBEsol and RPBE.", "doubts": ["Some of these results are doubtful; see the notes after them."], "segregation_energy_on_the_site_nearest_the_fault's_middle_eV": {"r2SCAN": 0.043, "PBEsol": 0.04, "RPBE": 0.025}, "agreement": "The methods agree on the sign. They span 0.018, or 50% of their mean size.", "lowest_site_near_the_fault": {"height_ang": -2.33, "segregation_energy_eV": {"r2SCAN": -0.103, "PBEsol": -0.104, "RPBE": -0.101}}, "sites": [{"height_ang": 0.0, "segregation_energy_eV": {"r2SCAN": 0.043, "PBEsol": 0.04, "RPBE": 0.025}, "r2SCAN": {"without_the_guest": {"neighbours_ang": "6 Al at 2.877, 6 Al at 2.891"}, "neighbours_ang": "6 Al at 2.810, 6 Al at 2.839", "move_off_the_site_ang": 0.0, "bader_charge_e": -2.8, "segregation_on_the_coarser_mesh_eV": 0.042}}, {"height_ang": -2.33, "segregation_energy_eV": {"r2SCAN": -0.103, "PBEsol": -0.104, "RPBE": -0.101}, "r2SCAN": {"without_the_guest": {"neighbours_ang": "6 Al at 2.889, 3 Al at 2.898, 3 Al at 2.913"}, "neighbours_ang": "3 Al at 2.775, 6 Al at 2.835, 3 Al at 2.888", "move_off_the_site_ang": 0.11, "bader_charge_e": -2.7, "segregation_on_the_coarser_mesh_eV": -0.055}}, {"height_ang": -4.69, "segregation_energy_eV": {"r2SCAN": 0.071}, "r2SCAN": {"without_the_guest": {"neighbours_ang": "3 Al at 2.878, 6 Al at 2.889, 3 Al at 2.896"}, "neighbours_ang": "3 Al at 2.806, 9 Al at 2.846", "move_off_the_site_ang": 0.03, "bader_charge_e": -2.6, "segregation_on_the_coarser_mesh_eV": 0.088}}, {"height_ang": -7.06, "role": "the reference", "stands_at_eV": 0.0, "r2SCAN": {"without_the_guest": {"neighbours_ang": "9 Al at 2.888, 3 Al at 2.892"}, "neighbours_ang": "6 Al at 2.829, 6 Al at 2.844", "move_off_the_site_ang": 0.0, "bader_charge_e": -2.6}}], "clean_fault_r2SCAN": {"energy_mJ_per_m2": 70.6, "expansion_along_the_normal_ang": -0.05, "volume_for_each_site_ang3": 17.01}, "perfect_crystal_r2SCAN": {"space_group": "Pm-3m (221)", "unstrained_cell_to_which_the_indices_refer": {"a_ang": 4.086, "b_ang": 4.086, "c_ang": 4.086, "alpha": 90.0, "beta": 90.0, "gamma": 90.0}, "bulk_modulus_at_fixed_shape_and_sites_GPa": 94}, "structures_r2SCAN": {"about": "The atoms are those nearest the guest, in Å from it, with z along the fault's normal.", "cell_ang": [[8.668, -5.004, 0.0], [0.0, 10.009, 0.0], [0.0, 0.0, 32.944]], "at_a_height_of_0.0_ang": ["W 0.000 0.000 0.000", "Al -1.418 -0.819 -2.284", "Al 0.000 1.638 -2.284", "Al 1.418 -0.819 -2.284", "Al 1.418 -0.819 2.284", "Al 0.000 1.638 2.284", "Al -1.418 -0.819 2.284", "Al 1.362 2.492 0.000", "Al 2.839 -0.067 0.000", "Al -1.477 -2.425 0.000", "Al 1.477 -2.425 0.000", "Al -2.839 -0.067 0.000", "Al -1.362 2.492 0.000", "Sc 2.915 1.683 -2.320", "Sc 2.915 1.683 2.320", "Sc 0.000 -3.366 -2.320", "Sc 0.000 -3.366 2.320", "Sc -2.915 1.683 -2.320", "Sc -2.915 1.683 2.320", "Al -4.230 -2.442 0.000", "Al 0.000 4.885 0.000", "Al 4.230 -2.442 0.000", "Al 1.439 0.831 -4.663", "Al 0.000 -1.662 -4.663", "Al -1.439 0.831 -4.663", "Al -1.439 0.831 4.663", "Al 0.000 -1.662 4.663", "Al 1.439 0.831 4.663", "Al 4.315 -0.831 -2.321", "Al -2.877 -3.322 -2.321"], "at_the_reference": ["W 0.000 0.000 0.000", "Al -1.423 -0.821 -2.302", "Al 0.000 1.643 -2.302", "Al 1.423 -0.821 -2.302", "Al 1.420 0.820 2.306", "Al 0.000 -1.640 2.306", "Al -1.420 0.820 2.306", "Al 2.844 -0.002 0.003", "Al 1.421 2.464 0.003", "Al 1.423 -2.462 0.003", "Al -1.423 -2.462 0.003", "Al -1.421 2.464 0.003", "Al -2.844 -0.002 0.003", "Sc 2.904 1.676 -2.342", "Sc 0.000 -3.353 -2.342", "Sc -2.904 1.676 -2.342", "Sc -2.905 -1.677 2.358", "Sc 2.905 -1.677 2.358", "Sc 0.000 3.355 2.358", "Al -1.437 -0.830 4.680", "Al 0.000 1.659 4.680", "Al 1.437 -0.830 4.680", "Al 1.439 0.831 -4.684", "Al 0.000 -1.662 -4.684", "Al -1.439 0.831 -4.684", "Al 4.319 -0.838 -2.334", "Al -2.885 -3.322 -2.334", "Al -1.434 4.159 -2.334", "Al 1.434 4.159 -2.334", "Al 2.885 -3.322 -2.334"]}, "notes_on_the_results": {"doubts": ["The two farthest sites differ by 0.071 eV, or 69% of the largest energy near the fault, so the reference is that uncertain."]}, "run_times": ["r²SCAN relaxation of the perfect crystal, in VASP (4 atoms): 449 s on 16 vCPUs (AMD EPYC).", "a search of a boundary's structures on the learned potential PET-MAD (56 atoms): 53 s on 16 vCPUs (AMD EPYC).", "r²SCAN relaxation of a fault, with single points of it and of the perfect crystal, in VASP (56 atoms): 11,438 s on 32 vCPUs (AMD EPYC).", "a search of a guest's sites and forms on the learned potential PET-MAD (168 atoms): 42 s on 16 vCPUs (Intel Xeon).", "r²SCAN runs of the wide cell without a guest, in VASP, 2 runs (168 atoms): 3,486 to 6,261 s each on 32 vCPUs (AMD EPYC).", "r²SCAN relaxation and single point of a guest at one site, in VASP, 4 runs (168 atoms): 8,021 to 11,516 s each on 32 vCPUs (AMD EPYC, Intel Xeon).", "PBEsol search for the perfect crystal's volume, in VASP (4 atoms): 79 s on 16 vCPUs (AMD EPYC).", "PBEsol single points on r²SCAN's structures, in VASP, 3 runs (168 atoms): 3,244 to 6,473 s each on 32 vCPUs (AMD EPYC).", "RPBE search for the perfect crystal's volume, in VASP (4 atoms): 104 s on 16 vCPUs (AMD EPYC).", "RPBE single points on r²SCAN's structures, in VASP, 3 runs (168 atoms): 4,539 to 5,886 s each on 32 vCPUs (AMD EPYC)."]}